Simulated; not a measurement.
{"material": "amorphous Si₈₁Sr₁₉ oxide", "family": "silicate, aluminate and oxynitride glasses", "design": {"Al": 0, "Mg": 0, "Sr": 19, "La": 0, "Y": 0, "Sc": 0, "Ta": 0, "Ti": 0, "nitrogen": 0}, "nominal_atomic_percent": {"Si": 28.83, "Sr": 6.76, "O": 64.41}, "method": "One small cell of this glass, which a learned potential quenched from the melt. r²SCAN in the DFT code relaxed the atoms without spin, in a cell whose volume the potential had set, and HSE06 was run on the result. A gap lies between a cell's highest filled and lowest empty levels at Γ, so tail and defect states count. The formation energy is from the elements' crystals and O₂ and N₂ molecules, with no correction. The quench is many orders of magnitude faster than any real melt's, and the glass has no hydrogen or pores, so a deposited film may be denser or lighter. This composition may crystallise or unmix when it is really melted.", "check_against_measurements": "None of these values has been checked against measurements.", "atoms_in_the_cell": {"O": 51, "Si": 23, "Sr": 5}, "shows_crystalline_order": false, "formation_energy_ev_per_atom": -3.003, "r2scan_gap_ev": 4.582, "hse06_gap_ev": 5.672, "relaxation": {"converged": true, "steps": 7, "energy_change_ev": -0.088, "largest_force_left_ev_per_angstrom": 0.042}, "structure_from_the_learned_potential": {"cubic_cell_side_angstrom": 10.607, "positions_angstrom": {"O": [[1.636, 2.122, 3.012], [1.814, 10.138, 3.012], [0.665, 0.658, 1.064], [7.923, 2.573, 3.676], [7.2, 4.174, 7.486], [6.518, 4.939, 10.016], [10.224, 5.778, 4.565], [9.838, 10.161, 7.122], [9.986, 0.724, 3.439], [1.91, 6.82, 1.006], [0.678, 8.12, 7.575], [3.0, 1.973, 5.396], [7.641, 0.149, 2.508], [1.292, 5.72, 6.668], [4.259, 7.085, 2.203], [9.261, 4.647, 9.014], [9.691, 0.345, 9.597], [9.933, 7.368, 0.441], [6.217, 9.977, 6.743], [5.861, 1.915, 6.036], [3.085, 7.223, 7.856], [5.976, 4.063, 1.875], [6.136, 8.64, 3.375], [1.407, 3.962, 4.786], [5.083, 10.455, 9.098], [3.573, 4.785, 1.049], [9.231, 7.56, 2.969], [9.824, 8.31, 5.328], [8.315, 3.486, 0.56], [0.028, 2.651, 10.045], [3.643, 8.572, 4.255], [7.94, 0.336, 5.104], [0.003, 4.906, 0.655], [1.484, 9.606, 5.578], [7.675, 9.502, 8.787], [5.458, 6.497, 4.584], [1.219, 7.706, 3.769], [4.295, 2.161, 1.094], [9.801, 4.098, 6.515], [8.52, 6.382, 7.027], [1.067, 6.222, 9.263], [7.857, 5.925, 1.47], [7.635, 8.522, 1.174], [5.617, 7.925, 8.195], [5.494, 10.09, 1.223], [7.918, 1.172, 7.654], [4.91, 5.387, 8.082], [1.835, 0.797, 9.335], [3.798, 3.561, 3.386], [4.179, 6.932, 10.212], [5.35, 2.839, 8.896]], "Si": [[6.682, 9.502, 2.078], [2.482, 2.865, 4.219], [5.984, 4.262, 8.608], [9.713, 3.906, 10.352], [0.467, 1.098, 10.087], [2.097, 9.02, 4.173], [3.482, 6.396, 0.974], [8.37, 1.062, 3.675], [4.346, 3.571, 1.811], [8.666, 7.34, 1.466], [8.826, 10.575, 8.305], [0.581, 6.354, 0.189], [0.178, 9.09, 6.414], [1.527, 6.792, 7.842], [10.309, 7.306, 4.118], [0.378, 4.83, 5.652], [4.457, 6.85, 8.612], [4.841, 7.615, 3.63], [8.702, 4.892, 7.499], [7.146, 4.632, 0.857], [6.081, 9.488, 8.329], [6.959, 0.827, 6.32], [0.793, 0.8, 2.684]], "Sr": [[3.306, 0.014, 0.58], [6.164, 3.885, 4.671], [3.793, 1.456, 7.546], [7.268, 7.835, 5.712], [6.418, 1.432, 0.03]]}}, "structure_relaxed_by_dft": {"cubic_cell_side_angstrom": 10.607, "positions_angstrom": {"O": [[1.619, 2.146, 2.996], [1.819, 10.173, 3.021], [0.657, 0.667, 1.06], [7.919, 2.554, 3.655], [7.226, 4.198, 7.521], [6.523, 5.001, 10.031], [10.262, 5.764, 4.556], [9.813, 10.103, 7.137], [9.976, 0.721, 3.437], [1.914, 6.803, 1.037], [0.687, 8.111, 7.598], [3.027, 1.935, 5.35], [7.614, 0.151, 2.488], [1.274, 5.697, 6.695], [4.261, 7.076, 2.211], [9.295, 4.71, 9.016], [9.668, 0.346, 9.611], [9.955, 7.358, 0.478], [6.23, 9.972, 6.744], [5.904, 1.928, 6.042], [3.087, 7.207, 7.852], [5.975, 4.018, 1.844], [6.119, 8.656, 3.36], [1.432, 3.94, 4.822], [5.053, 10.499, 9.068], [3.591, 4.772, 1.012], [9.223, 7.543, 2.994], [9.845, 8.284, 5.329], [8.312, 3.498, 0.538], [0.006, 2.649, 10.03], [3.636, 8.604, 4.237], [7.924, 0.305, 5.077], [0.018, 4.893, 0.671], [1.475, 9.596, 5.587], [7.64, 9.527, 8.837], [5.45, 6.532, 4.613], [1.226, 7.731, 3.746], [4.266, 2.139, 1.089], [9.781, 4.103, 6.501], [8.528, 6.406, 7.015], [1.082, 6.226, 9.291], [7.864, 5.911, 1.507], [7.642, 8.5, 1.181], [5.595, 7.954, 8.226], [5.504, 10.047, 1.161], [7.933, 1.15, 7.636], [4.937, 5.408, 8.09], [1.803, 0.775, 9.325], [3.791, 3.564, 3.362], [4.156, 6.945, 10.217], [5.366, 2.878, 8.915]], "Si": [[6.672, 9.495, 2.056], [2.488, 2.846, 4.206], [6.011, 4.288, 8.631], [9.713, 3.918, 10.346], [0.451, 1.097, 10.084], [2.09, 9.048, 4.168], [3.492, 6.379, 0.981], [8.357, 1.048, 3.659], [4.33, 3.548, 1.791], [8.673, 7.322, 1.484], [8.809, 10.562, 8.317], [0.592, 6.337, 0.213], [0.177, 9.059, 6.421], [1.532, 6.775, 7.851], [10.331, 7.292, 4.122], [0.381, 4.808, 5.658], [4.46, 6.855, 8.621], [4.838, 7.627, 3.637], [8.716, 4.923, 7.495], [7.143, 4.63, 0.86], [6.056, 9.515, 8.333], [6.976, 0.819, 6.307], [0.78, 0.817, 2.676]], "Sr": [[3.298, 10.575, 0.54], [6.184, 3.86, 4.658], [3.788, 1.535, 7.537], [7.274, 7.868, 5.701], [6.399, 1.438, 0.036]]}}, "run_times": ["a learned potential's quench at 7 K/ps in LAMMPS, 4 melts to a run, 4 runs (399 atoms): 4,947 to 5,029 s each on 4 vCPUs (AMD EPYC).", "a learned potential's quench of 6 small cells in LAMMPS (79 atoms): 278 s on 4 vCPUs (AMD EPYC).", "r²SCAN relaxation, 6 runs (79 to 81 atoms): 33 to 74 s each on 16 vCPUs (AMD EPYC, Intel Xeon).", "r²SCAN single point, 6 runs (79 to 81 atoms): 6 to 11 s each on 16 vCPUs (AMD EPYC, Intel Xeon).", "HSE06 single point, 6 runs (79 to 81 atoms): 20 to 70 s each on 16 vCPUs (AMD EPYC, Intel Xeon)."]}